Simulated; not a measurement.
{"series": "Pairs of Cl on a site of O with a defect on a site of O in monoclinic ZrO2, at the charge +3", "what_changes": "the partner", "about": "These values are gathered from the members' own records, and the series may have further members that aren't given here. A pair of members is compared in the methods that have both. The methods disagree on it if two put it in opposite orders, each by more than any stated margin, and it's otherwise too close to tell if one is within that margin. Signs are counted likewise. A percentage is null where the mean size is within the margin. Agreement between methods doesn't show that they're right.", "quantities": [{"quantity": "the relaxation volume with the Fermi level tied to the conduction band's edge, in Å³", "methods_and_checks": ["Plane-wave PAW DFT, from supercells' stresses, with each method on its own lattice. Against measurements, and as a share of their mean size, HSE06 missed the volumes of 12 dopants in Si, Ge, GaAs and diamond by 20% on average, the pressure shifts of 16 levels in Si, Ge, GaAs and InP by 19%, and the traceless dipoles of 6 defects in Si and diamond by 26%, with every clear sign right. Most of those levels' shifts are largely the band's own. No other host was checked, and so no oxide or nitride."], "members": [{"member": "C on a site of O", "HSE06": 7.6, "DD-r²SCAN": 7.9, "r²SCAN": 8.3}, {"member": "a vacancy of O", "HSE06": 7.5, "DD-r²SCAN": 9.3, "r²SCAN": 9.3}], "agreement": {"margin": 0.7, "all methods": {"on_each_member's_sign": {"agree": 2, "disagree": 0}, "on_each_pair's_order": {"agree": 0, "disagree": 0, "too_close_to_tell": 1}}, "DD-r²SCAN against HSE06": {"on_each_member's_sign": {"agree": 2, "disagree": 0}, "on_each_pair's_order": {"agree": 0, "disagree": 0, "too_close_to_tell": 1}, "mean_difference": 1.05, "mean_absolute_difference_as_percent_of_the_mean_size": 13.9, "mean_absolute_difference_in_changes_between_members_as_percent_of_their_mean_size": null}, "r²SCAN against HSE06": {"on_each_member's_sign": {"agree": 2, "disagree": 0}, "on_each_pair's_order": {"agree": 0, "disagree": 0, "too_close_to_tell": 1}, "mean_difference": 1.25, "mean_absolute_difference_as_percent_of_the_mean_size": 16.6, "mean_absolute_difference_in_changes_between_members_as_percent_of_their_mean_size": null}}}]}